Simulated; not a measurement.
{"formula": "SiTe2", "space_group": "P2_1/c", "property": "Seebeck coefficient against doping and temperature", "of": {"carriers": "electrons"}, "method": {"name": "Boltzmann equation at a constant relaxation time, on r²SCAN's bands with spin–orbit coupling and without rVV10", "program": "The DFT code and BoltzTraP2 26.3.1", "known_error": "In our tests on 18 doped crystals with gaps under 1 eV in r²SCAN, it missed 76 measured coefficients by 24 μV/K in the median, and nine in ten by under 100. Our checks add no k-points between the lines that a note describes, so a value can occasionally be off by several times what they show, above all where many bands cross near an edge, as in a supercell."}, "notes": ["Each mass is that of one parabolic band with as many electrons and the same conductivity or Seebeck coefficient. Those are of the electrons alone, and count the undoped crystal's own among them.", "The values without an axis are for grains of all orientations side by side. In so low a symmetry the axes are the conductivity's principal ones, which are found anew at each doping and temperature.", "While one sign of carrier conducts, the coefficient depends on how the relaxation time changes with energy, and not on its length. The second set of values has scattering in proportion to the density of states, which in doped crystals missed measurements by more, nearly always falling short, and sometimes had the wrong sign.", "The highest power factor is sought among the dopings of 10¹⁷ to 10²¹ per cm³ that give the coefficient the carriers' own sign, and leave the Fermi level within 0.5 eV of the gap.", "Doping only moves the Fermi level in the static crystal's bands, which is crude at 10²¹ per cm³. Phonon drag and polarons are left out, and whether the crystal can be so doped or so heated isn't calculated.", "The remaining notes are on the crystal's structure and ground state.", "Without spin–orbit coupling, a narrow gap in r²SCAN+rVV10 of a compound of Sb, Te, Hg or Tl can be too wide as well as too narrow.", "With spin–orbit coupling a gap in r²SCAN+rVV10 is usually too narrow, so it needn't be nearer the real one than the gap without."], "caution": "Some of these results are doubtful; see the notes after them.", "structure": {"cell": {"a": 6.697, "b": 9.222, "c": 6.615, "beta": 98.33}, "sites": [["Si", "4e", 0.1218, 0.1346, 0.1179], ["Te", "4e", 0.2521, 0.6063, 0.5048], ["Te", "4e", 0.2538, 0.132, 0.4941]], "relaxed_in": "r²SCAN+rVV10", "starting_structure": "a guess, made by putting other elements into another crystal's structure, and relaxing or resizing it with learned potentials"}, "values": {"net_doping_per_cm3": [1e+18, 1e+19, 1e+20, 1e+21], "seebeck_coefficient_microvolt_per_K": {"300 K": [-459, -265, -100, -30], "600 K": [-552, -355, -172, -57], "900 K": [-442, -410, -224, -82]}, "seebeck_coefficient_with_scattering_by_density_of_states_microvolt_per_K": {"300 K": [-410, -217, -61, -8], "600 K": [-494, -298, -117, -14], "900 K": [-393, -346, -160, -26]}, "seebeck_coefficient_by_axis_microvolt_per_K": {"best conducting": {"300 K": [-459, -265, -101, -32], "600 K": [-554, -357, -174, -63], "900 K": [-489, -415, -229, -89]}, "second": {"300 K": [-455, -261, -93, -31], "600 K": [-540, -343, -158, -55], "900 K": [-397, -419, -232, -77]}, "third": {"300 K": [-464, -270, -107, -22], "600 K": [-561, -365, -182, -46], "900 K": [-402, -393, -206, -69]}}, "conductivity_over_relaxation_time_1e18_per_ohm_m_s": {"300 K": [0.058, 0.57, 5.3, 34], "600 K": [0.051, 0.51, 4.8, 33], "900 K": [0.065, 0.45, 4.3, 31]}, "conductivity_over_relaxation_time_by_axis_1e18_per_ohm_m_s": {"best conducting": {"300 K": [0.083, 0.82, 7.6, 52], "600 K": [0.074, 0.74, 7.0, 51], "900 K": [0.092, 0.67, 6.4, 49]}, "second": {"300 K": [0.05, 0.49, 4.4, 30], "600 K": [0.042, 0.42, 3.7, 28], "900 K": [0.052, 0.35, 3.4, 26]}, "third": {"300 K": [0.04, 0.4, 3.8, 20], "600 K": [0.038, 0.38, 3.7, 20], "900 K": [0.051, 0.35, 3.2, 19]}}, "undoped_seebeck_coefficient_microvolt_per_K": {"600 K": -156, "900 K": -159}, "undoped_seebeck_coefficient_with_scattering_by_density_of_states_microvolt_per_K": {"600 K": -35, "900 K": -152}, "undoped_seebeck_coefficient_by_axis_microvolt_per_K": {"best conducting": {"600 K": -276, "900 K": -274}, "second": {"600 K": -86, "900 K": -45}, "third": {"600 K": -47, "900 K": -99}}, "undoped_conductivity_over_relaxation_time_1e18_per_ohm_m_s": {"600 K": 0.0015, "900 K": 0.042}, "undoped_conductivity_over_relaxation_time_by_axis_1e18_per_ohm_m_s": {"best conducting": {"600 K": 0.002, "900 K": 0.054}, "second": {"600 K": 0.0014, "900 K": 0.037}, "third": {"600 K": 0.0013, "900 K": 0.035}}, "undoped_carriers_of_each_sign_per_cm3": {"600 K": 1.8e+16, "900 K": 5.8e+17}, "fermi_level_above_the_conduction_band_bottom_eV": {"300 K": [-0.07, -0.01, 0.09, 0.36], "600 K": [-0.21, -0.08, 0.06, 0.34], "900 K": [-0.34, -0.18, 0.02, 0.33]}, "conductivity_mass_in_electron_masses": {"300 K": [0.49, 0.49, 0.53, 0.82], "600 K": [0.55, 0.55, 0.59, 0.85], "900 K": [0.62, 0.62, 0.65, 0.9]}, "seebeck_mass_in_electron_masses": {"300 K": [0.77, 0.77, 0.78, 1.0], "600 K": [0.79, 0.79, 0.81, 0.97], "900 K": [0.83, 0.83, 0.85, 0.95]}, "highest_power_factor_over_relaxation_time_1e10_W_per_m_K2_s": {"300 K": 5.6, "600 K": 15, "900 K": 25}, "doping_at_that_power_factor_per_cm3": {"300 K": 5e+19, "600 K": 2e+20, "900 K": 3e+20}, "seebeck_coefficient_at_that_power_factor_microvolt_per_K": {"300 K": -140, "600 K": -141, "900 K": -143}, "gap_of_these_bands_eV": 0.81}, "ground_state": {"method": "r²SCAN+rVV10", "program": "dft", "energy_above_hull_meV_per_atom": 7, "magnetic_order": "none"}, "notes_on_the_results": {"notes": ["The undoped crystal's own electrons and holes change the coefficient by 10 μV/K or more up to 10¹⁸ per cm³ at 900 K, and the second set's often at heavier doping and lower temperature too. Those values hang on the gap, and on giving electrons and holes the same relaxation time. r²SCAN usually makes a gap too narrow. HSE06 gives these bands a gap of 1.17 eV.", "The bands have a gap of 0.81 eV, against a gap of 0.98 eV without spin–orbit coupling.", "Within 0.3 eV of their bottom, the conduction bands have minima at a point near k = (0.43, 0, −0.35) (2 valleys). Here k is in the reciprocal axes of the conventional cell. Valleys with a barrier of under 15 meV between them count as one. Where two bands cross, the interpolation can make the crossing look like a valley.", "The sums count the calculated bands' states within 1.2 eV of the band edges, with BoltzTraP2's limit on the Fermi function's argument (fd._FD_XMAX) set to 60. For the second set, our script finds the mean squared velocity at each energy in bins of 0.005 meV, on up to eight randomly shifted k-meshes.", "BoltzTraP2 interpolated the bands from 1,375 k-points that symmetry leaves distinct, and misses further points near the edges by about 1 meV. The crystal's lattice planes lie up to 9.2 Å apart, so each k-point near a band edge was put on a line of 16 across the zone, at right angles to those planes. As a check, the sums were repeated with lines of half as many, and with a Fourier series that is smoother from one line to the next, each time with other random shifts. That changes the given tables of Seebeck coefficients and conductivities by 5% or less, with a coefficient's size taken as at least 86 μV/K and at most 500.", "The undoped values hang on the gap, and the coefficient above all on the assumption that electrons and holes have the same relaxation time. At 600 K they hold only for a perfect crystal, since a real one's defects can outnumber so few carriers. At 300 K so few carriers cross the gap that they aren't given.", "The remaining notes are on the crystal's structure and ground state.", "The crystal lies 7 meV per atom above another structure of this formula, one built by analogy with a form of SiS₂, in space group P2_1/c too, whose strongest bonds, judged by their lengths, form a three-dimensional network."]}, "run_times": {"this_property": ["r²SCAN single point, 2 runs (12 atoms): 13 s (24 k-points) and 27 s (96 k-points) on 4 vCPUs (AMD EPYC).", "r²SCAN single point with band energies, 2 runs (12 atoms, 24 k-points): 7 s (bands at 41 k-points) and 12 s (bands at 47 k-points) on 16 vCPUs (AMD EPYC).", "r²SCAN single point with band energies (12 atoms, 24 k-points, bands at 34 k-points): 22 s on 4 vCPUs (AMD EPYC).", "r²SCAN+SOC single point with band energies, 4 runs (12 atoms, 24 k-points): from 12 s (bands at 5 k-points) to 54 s (bands at 150 k-points) on 16 vCPUs (AMD EPYC), summing to 2.3 min.", "r²SCAN+SOC single point with band energies, 5 runs (12 atoms, 24 k-points): from 3.7 min (bands at 220 k-points) to 6.9 min (bands at 219 k-points) on 16 vCPUs (Intel Xeon), summing to 25 min.", "BoltzTraP2, band interpolation and Boltzmann transport, 3 runs (12 atoms, 10 bands): from 32 s to 48 s (both of those: 1,375 irreducible k-points) on 4 vCPUs (AMD EPYC), summing to 1.9 min.", "BoltzTraP2, band interpolation and search for valleys (12 atoms, 10 bands, 282 irreducible k-points): 8 s on 4 vCPUs (Intel Xeon).", "Together these used 7.6 vCPU-hours."]}}